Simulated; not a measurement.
{"series": "Diffusion of the Si vacancy along interfaces of NiSi (MnP type)", "what_changes": "the liner or cap", "about": "These values are gathered from the members' own records, and the series may have further members that aren't given here. A pair of members is compared in the methods that have both. The methods disagree on it if two put it in opposite orders, each by more than any stated margin, and it's otherwise too close to tell if one is within that margin. Signs are counted likewise. A percentage is null where the mean size is within the margin. Agreement between methods doesn't show that they're right.", "quantities": [{"quantity": "migration barrier in the easiest direction, in eV", "methods_and_checks": [{"for": ["coincidence interface of Pnma NiSi(010) with Ta-terminated WC-type TaN(0001)"], "about": "r²SCAN forms and saddles in the DFT code, from a learned potential's search, with the other methods as single points on those structures, scaled to their own lattices. They're at 0 K, with one defect in a small periodic cell. Each migration barrier counts from the lowest state in its own cell, so an interface that binds the mover can have a higher one than the crystal and still carry more. A migration barrier leaves out the cost of forming the defect. Antisites weren't sought beside a guest, while one of the host's own defects stands for any small group that was found with that atom less or more. Guests weren't tried inside the liner or cap. This sort missed its lab check, of activation energies along wires' interfaces. Differences between liners or caps were off by 0.39 eV, or 128% of their measured size. Real liners and caps are often amorphous, and ours are crystals."}, {"for": ["coincidence interface of Pnma NiSi(010) with two sheets of graphene"], "about": "r²SCAN+rVV10 forms and saddles in the DFT code, from a learned potential's search, with the other methods as single points on those structures, scaled to their own lattices. They're at 0 K, with one defect in a small periodic cell. Each migration barrier counts from the lowest state in its own cell, so an interface that binds the mover can have a higher one than the crystal and still carry more. A migration barrier leaves out the cost of forming the defect. Antisites weren't sought beside a guest, while one of the host's own defects stands for any small group that was found with that atom less or more. Guests weren't tried inside the liner or cap. This sort missed its lab check, of activation energies along wires' interfaces. Differences between liners or caps were off by 0.39 eV, or 128% of their measured size. Real liners and caps are often amorphous, and ours are crystals."}], "members": [{"member": "coincidence interface of Pnma NiSi(010) with Ta-terminated WC-type TaN(0001)", "note": "At the interface its lowest form is Ni on Si, Si on Ni and an empty site of Si, which in r²SCAN is 0.14 eV under the lowest listed one with no antisite. The clean interface already has Si near a site of the crystal's Ni (1.1 Å from the plane). Sites here are named by their atoms in the clean cell. So a guest or vacancy in such an atom's place is really on the other sublattice, and its binding includes that antisite's removal, while the other element in its place restores the crystal's order.", "r²SCAN": 1.37, "PBEsol": 1.33, "RPBE": 1.2}, {"member": "coincidence interface of Pnma NiSi(010) with two sheets of graphene", "note": "For the Si vacancy, at the interface: in this narrow cell it can travel through its periodic image, by a closed row of displaced atoms or by leaving a part of itself behind, which is no lone defect's route. Such forms, and the hops whose proposed paths do so, were set aside. ", "r²SCAN+rVV10": 1.16, "rev-vdW-DF2": 1.21, "RPBE+D4": 1.44}]}, {"quantity": "segregation energy of the lowest state, in eV (negative where it's bound)", "methods_and_checks": [{"for": ["coincidence interface of Pnma NiSi(010) with Ta-terminated WC-type TaN(0001)"], "about": "r²SCAN forms and saddles in the DFT code, from a learned potential's search, with the other methods as single points on those structures, scaled to their own lattices. They're at 0 K, with one defect in a small periodic cell. Each migration barrier counts from the lowest state in its own cell, so an interface that binds the mover can have a higher one than the crystal and still carry more. A migration barrier leaves out the cost of forming the defect. Antisites weren't sought beside a guest, while one of the host's own defects stands for any small group that was found with that atom less or more. Guests weren't tried inside the liner or cap. This sort missed its lab check, of activation energies along wires' interfaces. Differences between liners or caps were off by 0.39 eV, or 128% of their measured size. Real liners and caps are often amorphous, and ours are crystals. "}, {"for": ["coincidence interface of Pnma NiSi(010) with two sheets of graphene"], "about": "r²SCAN+rVV10 forms and saddles in the DFT code, from a learned potential's search, with the other methods as single points on those structures, scaled to their own lattices. They're at 0 K, with one defect in a small periodic cell. Each migration barrier counts from the lowest state in its own cell, so an interface that binds the mover can have a higher one than the crystal and still carry more. A migration barrier leaves out the cost of forming the defect. Antisites weren't sought beside a guest, while one of the host's own defects stands for any small group that was found with that atom less or more. Guests weren't tried inside the liner or cap. This sort missed its lab check, of activation energies along wires' interfaces. Differences between liners or caps were off by 0.39 eV, or 128% of their measured size. Real liners and caps are often amorphous, and ours are crystals. "}], "members": [{"member": "coincidence interface of Pnma NiSi(010) with Ta-terminated WC-type TaN(0001)", "note": "At the interface its lowest form is Ni on Si, Si on Ni and an empty site of Si, which in r²SCAN is 0.14 eV under the lowest listed one with no antisite. The clean interface already has Si near a site of the crystal's Ni (1.1 Å from the plane). Sites here are named by their atoms in the clean cell. So a guest or vacancy in such an atom's place is really on the other sublattice, and its binding includes that antisite's removal, while the other element in its place restores the crystal's order.", "r²SCAN": -0.95, "PBEsol": -0.97, "RPBE": -0.76}, {"member": "coincidence interface of Pnma NiSi(010) with two sheets of graphene", "note": "For the Si vacancy, at the interface: in this narrow cell it can travel through its periodic image, by a closed row of displaced atoms or by leaving a part of itself behind, which is no lone defect's route. Such forms, and the hops whose proposed paths do so, were set aside. For the Si vacancy, in the perfect crystal: in RPBE+D4, the program warns that its dispersion energy at its lowest form may not compare with other structures'. For the Si vacancy, in the perfect crystal: in RPBE+D4, the program warns that its dispersion energy at its highest point in any direction may not compare with other structures'.", "r²SCAN+rVV10": -1.12, "rev-vdW-DF2": -1.2, "RPBE+D4": -1.42}]}, {"quantity": "migration barrier in the easiest direction less the perfect crystal's, in eV", "methods_and_checks": [{"for": ["coincidence interface of Pnma NiSi(010) with Ta-terminated WC-type TaN(0001)"], "about": "r²SCAN forms and saddles in the DFT code, from a learned potential's search, with the other methods as single points on those structures, scaled to their own lattices. They're at 0 K, with one defect in a small periodic cell. Each migration barrier counts from the lowest state in its own cell, so an interface that binds the mover can have a higher one than the crystal and still carry more. A migration barrier leaves out the cost of forming the defect. Antisites weren't sought beside a guest, while one of the host's own defects stands for any small group that was found with that atom less or more. Guests weren't tried inside the liner or cap. This sort missed its lab check, of activation energies along wires' interfaces. Differences between liners or caps were off by 0.39 eV, or 128% of their measured size. Real liners and caps are often amorphous, and ours are crystals."}, {"for": ["coincidence interface of Pnma NiSi(010) with two sheets of graphene"], "about": "r²SCAN+rVV10 forms and saddles in the DFT code, from a learned potential's search, with the other methods as single points on those structures, scaled to their own lattices. They're at 0 K, with one defect in a small periodic cell. Each migration barrier counts from the lowest state in its own cell, so an interface that binds the mover can have a higher one than the crystal and still carry more. A migration barrier leaves out the cost of forming the defect. Antisites weren't sought beside a guest, while one of the host's own defects stands for any small group that was found with that atom less or more. Guests weren't tried inside the liner or cap. This sort missed its lab check, of activation energies along wires' interfaces. Differences between liners or caps were off by 0.39 eV, or 128% of their measured size. Real liners and caps are often amorphous, and ours are crystals."}], "members": [{"member": "coincidence interface of Pnma NiSi(010) with Ta-terminated WC-type TaN(0001)", "note": "At the interface its lowest form is Ni on Si, Si on Ni and an empty site of Si, which in r²SCAN is 0.14 eV under the lowest listed one with no antisite. The clean interface already has Si near a site of the crystal's Ni (1.1 Å from the plane). Sites here are named by their atoms in the clean cell. So a guest or vacancy in such an atom's place is really on the other sublattice, and its binding includes that antisite's removal, while the other element in its place restores the crystal's order.", "r²SCAN": 0.41, "PBEsol": 0.38, "RPBE": 0.31}, {"member": "coincidence interface of Pnma NiSi(010) with two sheets of graphene", "note": "For the Si vacancy, at the interface: in this narrow cell it can travel through its periodic image, by a closed row of displaced atoms or by leaving a part of itself behind, which is no lone defect's route. Such forms, and the hops whose proposed paths do so, were set aside. For the Si vacancy, in the perfect crystal: in RPBE+D4, the program warns that its dispersion energy at its lowest form may not compare with other structures'. For the Si vacancy, in the perfect crystal: in RPBE+D4, the program warns that its dispersion energy at its highest point in any direction may not compare with other structures'.", "r²SCAN+rVV10": 0.19, "rev-vdW-DF2": 0.28, "RPBE+D4": 0.49}]}, {"quantity": "activation energy of that mover's dilute flux in the easiest direction less the perfect crystal's, in eV (with the segregation energy counted)", "methods_and_checks": [{"for": ["coincidence interface of Pnma NiSi(010) with Ta-terminated WC-type TaN(0001)"], "about": "r²SCAN forms and saddles in the DFT code, from a learned potential's search, with the other methods as single points on those structures, scaled to their own lattices. They're at 0 K, with one defect in a small periodic cell. Each migration barrier counts from the lowest state in its own cell, so an interface that binds the mover can have a higher one than the crystal and still carry more. A migration barrier leaves out the cost of forming the defect. Antisites weren't sought beside a guest, while one of the host's own defects stands for any small group that was found with that atom less or more. Guests weren't tried inside the liner or cap. This sort missed its lab check, of activation energies along wires' interfaces. Differences between liners or caps were off by 0.39 eV, or 128% of their measured size. Real liners and caps are often amorphous, and ours are crystals. "}, {"for": ["coincidence interface of Pnma NiSi(010) with two sheets of graphene"], "about": "r²SCAN+rVV10 forms and saddles in the DFT code, from a learned potential's search, with the other methods as single points on those structures, scaled to their own lattices. They're at 0 K, with one defect in a small periodic cell. Each migration barrier counts from the lowest state in its own cell, so an interface that binds the mover can have a higher one than the crystal and still carry more. A migration barrier leaves out the cost of forming the defect. Antisites weren't sought beside a guest, while one of the host's own defects stands for any small group that was found with that atom less or more. Guests weren't tried inside the liner or cap. This sort missed its lab check, of activation energies along wires' interfaces. Differences between liners or caps were off by 0.39 eV, or 128% of their measured size. Real liners and caps are often amorphous, and ours are crystals. "}], "members": [{"member": "coincidence interface of Pnma NiSi(010) with Ta-terminated WC-type TaN(0001)", "note": "At the interface its lowest form is Ni on Si, Si on Ni and an empty site of Si, which in r²SCAN is 0.14 eV under the lowest listed one with no antisite. The clean interface already has Si near a site of the crystal's Ni (1.1 Å from the plane). Sites here are named by their atoms in the clean cell. So a guest or vacancy in such an atom's place is really on the other sublattice, and its binding includes that antisite's removal, while the other element in its place restores the crystal's order.", "r²SCAN": -0.55, "PBEsol": -0.59, "RPBE": -0.45}, {"member": "coincidence interface of Pnma NiSi(010) with two sheets of graphene", "note": "For the Si vacancy, at the interface: in this narrow cell it can travel through its periodic image, by a closed row of displaced atoms or by leaving a part of itself behind, which is no lone defect's route. Such forms, and the hops whose proposed paths do so, were set aside. For the Si vacancy, in the perfect crystal: in RPBE+D4, the program warns that its dispersion energy at its lowest form may not compare with other structures'. For the Si vacancy, in the perfect crystal: in RPBE+D4, the program warns that its dispersion energy at its highest point in any direction may not compare with other structures'.", "r²SCAN+rVV10": -0.93, "rev-vdW-DF2": -0.92, "RPBE+D4": -0.93}]}]}